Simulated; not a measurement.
{"series": "Diffusion of Pd in place of Al, with one Al vacancy, along grain boundaries of CoAl (CsCl type)", "what_changes": "the boundary", "about": "These values are gathered from the members' own records, and the series may have further members that aren't given here. A pair of members is compared in the methods that have both. The methods disagree on it if two put it in opposite orders, each by more than any stated margin, and it's otherwise too close to tell if one is within that margin. Signs are counted likewise. A percentage is null where the mean size is within the margin. Agreement between methods doesn't show that they're right.", "quantities": [{"quantity": "migration barrier in the easiest direction, in eV", "methods_and_checks": ["Each migration barrier counts from the lowest state in its own cell, so a boundary that binds the mover can have a higher one than the crystal and still carry more. A migration barrier leaves out the cost of forming the defect. Antisites weren't sought beside a guest, while one of the host's own defects stands for any small group that was found with that atom less or more. Too few measurements could be compared to pass or fail our migration barriers in conducting compounds. The mean error of r²SCAN was 1.56 eV for 3 loosely measured activation energies of guests in films of TiN (205% of their size, with all of ours too high). Such measurements disagree widely, and a film may have open gaps between its grains."]}, {"quantity": "segregation energy of the lowest state, in eV (negative where it's bound)"}, {"quantity": "migration barrier in the easiest direction less the perfect crystal's, in eV", "methods_and_checks": ["Each migration barrier counts from the lowest state in its own cell, so a boundary that binds the mover can have a higher one than the crystal and still carry more. A migration barrier leaves out the cost of forming the defect. Antisites weren't sought beside a guest, while one of the host's own defects stands for any small group that was found with that atom less or more. Too few measurements could be compared to pass or fail our migration barriers in conducting compounds. The mean error of r²SCAN was 1.56 eV for 3 loosely measured activation energies of guests in films of TiN (205% of their size, with all of ours too high). Such measurements disagree widely, and a film may have open gaps between its grains."]}, {"quantity": "activation energy of that mover's dilute flux in the easiest direction less the perfect crystal's, in eV (with the segregation energy counted)", "methods_and_checks": ["Each migration barrier counts from the lowest state in its own cell, so a boundary that binds the mover can have a higher one than the crystal and still carry more. A migration barrier leaves out the cost of forming the defect. Antisites weren't sought beside a guest, while one of the host's own defects stands for any small group that was found with that atom less or more. Too few measurements could be compared to pass or fail our migration barriers in conducting compounds. The mean error of r²SCAN was 1.56 eV for 3 loosely measured activation energies of guests in films of TiN (205% of their size, with all of ours too high). Such measurements disagree widely, and a film may have open gaps between its grains. "]}]}